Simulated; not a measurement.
{"formula": "Sn2SiSe4", "space_group": "P2_1/c", "property": "orbital make-up of the electronic states", "method": {"name": "r²SCAN+rVV10, with Löwdin's projections of the states", "program": "our DFT code", "known_error": "In our tests on 61 crystals, our DFT code and VASP agreed within 0.05 eV on a centre and 1 point on a share nine times in ten, but another choice of orbitals often changes a share by 10 to 60% of itself, and typically moves a centre by 0.1 eV, or by 0.3 for an early metal's d and 0.7 for a metal's p."}, "notes": ["Our DFT code projects the states on free atoms' orbitals, made orthogonal by Löwdin's method, and our own script averages over energy, so counts and shares are approximate.", "A shell's centre is the mean energy of the middle 80% of its filled states, over all its element's atoms, and its marks are the means around their 10% and 90% points. Its count includes its share of the bonds, so a formally empty shell has one too.", "Energies are from the valence-band top, and states are counted down to −17 eV. A shell may have gaps between its marks, so its centre is a mean and needn't be a level. Weight in a distant band can pull a mark far out, and the centre too.", "The shares of the highest filled and the lowest empty state are means over any states that are degenerate with them. Those within 0.3 eV can differ, since a flatter band nearby can outweigh that state.", "The rest of the states lies in shells that aren't named, such as most elements' outer s, or in no orbital, as between the atoms.", "These states are calculated without spin–orbit coupling, which would split Se 4p and Sn 5p.", "The remaining notes are on the crystal's structure and ground state.", "The gap in r²SCAN+rVV10 is typically 20 to 30% too narrow, by our tests."], "structure": {"cell": {"a": 8.641, "b": 7.199, "c": 13.402, "beta": 108.8}, "sites": [["Sn", "4e", 0.0608, 0.1316, 0.3652], ["Sn", "4e", 0.4446, 0.6411, 0.1268], ["Si", "4e", 0.2946, 0.7466, 0.85], ["Se", "4e", 0.1369, 0.7221, 0.9581], ["Se", "4e", 0.2241, -0.0068, 0.2339], ["Se", "4e", 0.2408, 0.4844, 0.2572], ["Se", "4e", 0.4332, 0.2282, 0.5573]], "relaxed_in": "r²SCAN+rVV10", "starting_structure": "a guess, made by putting other elements into another crystal's structure, and relaxing or resizing it with learned potentials"}, "values": {"filled_shells": {"Sn 5s": {"electrons_per_atom": 1.9, "centre_eV": -5.52, "lower_mark_eV": -8.2, "upper_mark_eV": -0.7}, "Sn 5p": {"electrons_per_atom": 1.7, "centre_eV": null, "lower_mark_eV": null, "upper_mark_eV": -1.1}, "Si 3p": {"electrons_per_atom": 2.3, "centre_eV": null, "lower_mark_eV": null, "upper_mark_eV": -2.9}, "Se 4p": {"electrons_per_atom": 4.5, "centre_eV": -2.75, "lower_mark_eV": -6.2, "upper_mark_eV": -0.9}}, "shares_within_0.3_eV_of_the_valence_band_top_percent": {"Se 4p": 67, "Sn 5s": 22, "Sn 5p": 7, "Si 3p": 1, "the rest": 3}, "shares_within_0.3_eV_of_the_conduction_band_bottom_percent": {"Sn 5p": 45, "Se 4p": 23, "Si 3p": 6, "Sn 5s": 1, "the rest": 25}, "shares_of_the_highest_filled_state_percent": {"Se 4p": 63, "Sn 5s": 30, "Sn 5p": 4, "Si 3p": 1, "the rest": 3}, "shares_of_the_lowest_empty_state_percent": {"Sn 5p": 46, "Se 4p": 22, "Si 3p": 5, "the rest": 26}}, "ground_state": {"method": "r²SCAN+rVV10", "program": "our DFT code", "energy_above_hull_meV_per_atom": 4, "magnetic_order": "none"}, "notes_on_the_results": {"notes": ["Part of Sn 5p lies far down, among the s bands, which pull its lower mark down to −11.6 eV, and can pull its centre too, which comes out at −3.53 eV, so neither is given as a value.", "Part of Si 3p lies far down, among the s bands, which pull its lower mark down to −13.2 eV, and can pull its centre too, which comes out at −6.57 eV, so neither is given as a value."]}, "run_times": {"this_property": ["Our DFT code, r²SCAN+rVV10 single point with density of states (28 atoms, 36 k-points, 280-point k-mesh for the density of states): 4.3 min on 16 vCPUs (AMD EPYC)."]}}